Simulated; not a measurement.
{"formula": "La4SnP2", "space_group": "I-42d", "property": "magnetic ground state among collinear orders", "method": {"name": "r²SCAN+rVV10", "program": "dft", "known_error": "On metals with no moment on V to Ni or in an f shell in our tests, it told rightly whether a magnet has a net moment or is an antiferromagnet in 4 of 7, gave moments to 7 of 18 that have no magnetic order, and made weak magnets' moments several times too large. Its competing phases and elements may have used any of our builds. Put on one zero, their energies agreed within 0.13 meV per atom in nine of ten, but about one magnetic run in fifty ended in another state."}, "notes": ["The values leave out spin–orbit coupling."], "caution": "Some of these results are doubtful; see the notes after them.", "structure": {"cell": {"a": 9.326, "c": 9.212}, "sites": [["La", "16e", 0.0605, 0.1709, 0.3187], ["Sn", "4a", 0, 0, 0], ["P", "8d", 0.3704, 0.25, 0.125]], "relaxed_in": "r²SCAN+rVV10", "starting_structure": "a guess, made by putting other elements into another crystal's structure, and relaxing or resizing it with learned potentials"}, "values": {"magnetic_order": "ferromagnetic", "kind_of_order_is_decided_in_this_method": false, "net_moment_μB_per_formula_unit": 0.26, "magnetisation_T": 0.015, "spin_polarisation_at_fermi_level_percent": -3}, "ground_state": {"method": "r²SCAN+rVV10", "program": "dft", "energy_above_hull_meV_per_atom": 77}, "notes_on_the_results": {"notes": ["The polarisation is averaged over about 0.1 eV, and is negative since it favours the minority spin.", "The magnetic order is undecided, since a rougher run with opposed spins, which are slight within the atomic spheres, ended near or below parallel spins and wasn't followed up. The values are for the lowest of the other states. The moment lies between the atoms. DFT often gives a metal weak moments that the real one lacks, so this one's may not be real.", "No state is clearly lower than this one, of those found from seven collinear starts. One rougher run, whose opposed spins are slight within the atomic spheres, ended 0.6 meV per La below parallel spins, and isn't counted among the other states.", "Its states at the Fermi level have no value with spin–orbit coupling, since the ground state and the further runs with it and without it don't all have the same net moment, which may or may not be the coupling's doing."]}}